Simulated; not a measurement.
{"material": "C2/m BiSe₂(100) on Pm-3m Ca₃BiN(110)", "family": "junctions of semiconductors and insulators", "design": {"substrate": "Ca3BiN", "film": "BiSe2", "fit": 1}, "method": "One abrupt interface between two stoichiometric slabs in vacuum, at 0 K, with the film strained to the substrate. Indices are on the axes of each space group's standard setting. Each crystal was relaxed beforehand in r²SCAN+rVV10 in VASP. The learned potential PET-MAD ranked its faces and endings, and with D3 chose the arrangement, and but for magnetic metals and some other magnets set the film's thinning and inner displacements and each slab's far face, which DFT holds as they are. r²SCAN+rVV10 in our DFT code (PAW, 480 eV, dipole correction) relaxed up to 6 Å on each side of the interface, and the same atoms of each slab alone, for up to three pairs of endings. The values are those of the pair with the highest work of separation less the cost of its two cuts, which is the potential's less what the bare slabs gain in DFT. That pair's bare film is then compared, by its shape, with a table, made once beforehand, of the substrates that this library's calculations relaxed for the same cut of its face. Here the most like of them lies clearly above the lowest in a cell that tiles this one, of those with no more paired anions. So the film is also started from that lowest slab, strained to fit, and relaxed and run in the same way as the search's. It ends 0.08 J/m² lower, so the work of separation, the film's bare levels and the dipole are that film's. The field that carries the film's band edges to the interface in the joined cell is still fitted with the search's own film. Band edges are those of the unstrained bulk crystals in HSE06, plus any spin–orbit shift, lined up by the atoms' potentials in each slab's middle, and followed to the interface along any field there. The spin–orbit shifts of Ca₃BiN and BiSe₂ are HSE06's own, on that build. They're how far the whole zone's edges move, against the mean potential, when the coupling is turned on.", "check_against_measurements": {"summary": "The valence offsets were compared with published measurements on 103 pairs, whatever face was measured, and the conduction offsets on 40, many of them derived from measured gaps. They were 0.91 and 0.93 eV off (root mean square). Half of the valence offsets were within 0.38 eV, but 19 missed by over 1 eV, and the worst by 3.9 eV. Sorted afterwards, those with a face that is said to be made neutral by a partly filled plane, or with a warning of a field, did no better than predicting no change, and those with a gap of over 6 eV were about 1.2 eV off. The work and the dipole are unchecked. About a fifth of the library was added after this comparison: most of its magnets, ordered alloys and semimetals, every crystal of over 24 atoms, and those with Pr, Nd or a noble gas.", "properties": {"valence offset": {"bar": "missed, with a mean error in a change of 0.92 eV, against a bar of 0.35 and 1.76 for predicting no change", "least_change_taken_as_resolved": "0.95 eV"}, "conduction offset": {"bar": "missed, with a mean error in a change of 0.70 eV, against a bar of 0.35 and 1.42 for predicting no change", "least_change_taken_as_resolved": "0.95 eV"}}}, "known_limit": "Our DFT code often warns that a k-mesh, which is shifted off Γ, lacks the crystal's symmetry. For 107 bulk crystals with that warning, the HSE06 gaps were within 0.1 eV of VASP's. Its effect on the slabs is untested.", "warnings": ["Nothing tests how far the two crystals would react in time, or whether this interface could be grown. Other faces, endings or oxygen contents can give very different values."], "caution": "Some of these results are doubtful; see the notes after them.", "substrate": {"formula": "Ca3BiN", "space_group": "Pm-3m", "lattice_lengths_A": [4.877, 4.877, 4.877], "face": "(110)", "cells_in_the_ending": 1, "outer_planes_before_relaxing": "Ca, CaBiN at 1.7 Å (the cut goes through a plane of Ca₂, and leaves it partly filled, with Ca)", "on_the_relaxed_bare_face": "each element's outermost atom lies at a depth of 0.0 Å for Ca, 1.3 Å for Bi and 1.4 Å for N", "hse06_gap_eV": 0.6, "r2scan_rvv10_gap_without_spin_orbit_coupling_eV": 0.7, "spin_orbit_coupling_included": true, "bare_ionisation_energy_eV": 1.72, "bare_electron_affinity_eV": 1.12}, "film": {"formula": "BiSe2", "space_group": "C2/m", "lattice_lengths_A": [16.756, 4.162, 12.138], "face": "(100)", "cells_in_the_ending": 1, "outer_planes_before_relaxing": "BiSe, Se at 0.7 Å, Bi at 1.3 Å, Se at 1.7 Å", "on_the_relaxed_bare_face": "each element's outermost atom lies at a depth of 0.0 Å for Se and 0.9 Å for Bi", "note": "The lattice lengths are the unstrained crystal's, and the bare levels the strained film's.", "hse06_gap_eV": 0.7, "r2scan_rvv10_gap_without_spin_orbit_coupling_eV": 1.05, "spin_orbit_coupling_included": true, "bare_ionisation_energy_eV": 5.62, "bare_electron_affinity_eV": 4.92}, "fit": "2 cells of BiSe₂(100) on 3 of Ca₃BiN(110), with [010] along [1-11], in 100.9 Å² and 201 atoms; the film is strained by +1.5% and −1.6% in the plane and +0.1% along its normal", "values": {"valence_offset_eV": null, "conduction_offset_eV": null, "work_of_separation_J_per_m2": 1.13, "shortest_distance_across_A": 2.19, "interface_dipole_eV": null, "alignment": null}, "standard_errors": {}, "definitions": {"valence_offset_eV": "The film's valence edge less the substrate's.", "conduction_offset_eV": "The film's conduction edge less the substrate's.", "work_of_separation_J_per_m2": "The energy to part the interface into two relaxed slabs, with the film still strained.", "shortest_distance_across_A": "The shortest distance between an atom of the substrate and one of the film.", "interface_dipole_eV": "How far joining raises the film's levels against the substrate's, from where a common vacuum level puts them."}, "search": ["the learned potential PET-MAD, with D3's dispersion, relaxed 32 placings, and has a work of separation of 1.31 J/m² for this one, against its own bare slabs", "Ca₃BiN ends, before relaxing and in one cell of its face, in Ca, CaBiN at 1.7 Å (the cut goes through a plane of Ca₂, and leaves it partly filled, with Ca)", "BiSe₂ ends, before relaxing and in one cell of its face, in BiSe, Se at 0.7 Å, Bi at 1.3 Å, Se at 1.7 Å"], "other_endings": [], "bonding": "shortest distance across 2.19 Å (Bi–N, the film's atom first); contacts within 1.17 times their covalent radii and 0.7 Å of both atoms' shortest: Bi–N 1.0 per nm² at 2.19 Å, Se–Ca 8.9 per nm² at 2.90–3.35 Å, Bi–Ca 1.0 per nm² at 3.24 Å", "structure": {"cell_A": [[4.877, 6.897, 0.0], [-9.754, 6.897, 0.0], [0.0, 0.0, 64.0]], "symbols": "Ca Ca Bi N Ca Ca Ca Bi N Ca Ca Ca Bi N Ca Ca Ca Bi N Ca Ca Ca Bi N Ca Ca Ca Bi N Ca Ca Ca Bi N Ca Ca Ca Bi N Ca Ca Ca Bi N Ca Ca Ca Bi N Ca Ca Ca Bi N Ca Ca Ca Bi N Ca Ca Ca Bi N Ca Ca Ca Bi N Ca Ca Ca Bi N Ca Ca Ca Bi N Ca Ca Ca Bi N Ca Ca Ca Bi N Ca Ca Ca Bi N Ca Ca Ca Bi N Ca Ca Ca Bi N Ca Se Bi Se Bi Se Se Se Se Bi Se Bi Se Se Bi Se Bi Se Se Se Se Bi Se Bi Se Se Bi Se Bi Se Se Se Se Bi Se Bi Se Se Bi Se Bi Se Se Se Se Bi Se Bi Se Se Bi Se Bi Se Se Se Se Bi Se Bi Se Se Bi Se Bi Se Se Se Se Bi Se Bi Se Se Bi Se Bi Se Se Se Se Bi Se Bi Se Se Bi Se Bi Se Se Se Se Bi Se Bi Se", "substrate_atoms": 105, "positions_from_the_learned_potential_A": [[-7.32, 5.34, 6.55], [-4.88, 10.18, 7.87], [-4.88, 6.81, 7.9], [-2.44, 10.5, 7.91], [-2.44, 8.52, 9.43], [-2.44, 11.99, 9.74], [-4.88, 6.91, 11.32], [-4.88, 10.29, 11.34], [-2.44, 6.9, 11.34], [-2.44, 12.07, 13.03], [-2.44, 8.62, 13.03], [-4.88, 10.35, 14.75], [-4.88, 6.9, 14.75], [-2.44, 10.35, 14.75], [-2.44, 8.62, 16.48], [-7.32, 5.17, 16.48], [-4.88, 6.9, 18.2], [-4.88, 10.35, 18.2], [-2.44, 6.9, 18.2], [-2.44, 12.07, 19.93], [-2.44, 8.62, 19.93], [-4.88, 10.35, 21.65], [-4.88, 6.9, 21.65], [-2.44, 10.35, 21.65], [-2.44, 8.62, 23.38], [-2.44, 12.07, 23.38], [-4.87, 6.96, 25.07], [-4.88, 10.34, 25.07], [-2.47, 6.91, 25.04], [-7.13, 5.14, 26.8], [-2.33, 8.6, 26.94], [-4.67, 10.33, 28.49], [-4.97, 6.93, 28.56], [-2.28, 10.45, 28.46], [-2.54, 11.91, 30.24], [2.44, 5.34, 6.55], [0.0, 3.28, 7.87], [-4.88, 13.71, 7.9], [2.43, 3.6, 7.91], [-7.31, 8.52, 9.43], [2.44, 5.09, 9.74], [0.0, 0.01, 11.32], [-0.0, 3.4, 11.34], [-7.32, 6.9, 11.34], [2.44, 5.17, 13.03], [-7.32, 8.62, 13.03], [0.0, 3.45, 14.75], [0.0, 0.0, 14.75], [2.44, 3.45, 14.75], [-7.32, 8.62, 16.48], [2.44, 5.17, 16.48], [0.0, 0.0, 18.2], [-0.0, 3.45, 18.2], [-7.32, 6.9, 18.2], [2.44, 5.17, 19.93], [-7.32, 8.62, 19.93], [-0.0, 3.45, 21.65], [0.0, 0.0, 21.65], [2.44, 3.45, 21.65], [-7.32, 8.62, 23.38], [2.44, 5.17, 23.38], [-4.88, 13.76, 25.13], [-0.01, 3.39, 25.07], [-7.31, 6.92, 25.05], [2.38, 5.1, 26.75], [-7.36, 8.55, 26.83], [-0.26, 3.27, 28.79], [-4.83, 13.74, 28.53], [2.45, 3.47, 28.64], [2.19, 5.54, 30.05], [-2.44, 5.34, 6.55], [0.0, 10.18, 7.87], [-0.0, 6.81, 7.9], [-2.44, 3.6, 7.91], [2.44, 8.52, 9.43], [-2.44, 5.09, 9.74], [0.0, 6.91, 11.32], [-0.0, 10.29, 11.34], [2.44, 6.9, 11.34], [-2.44, 5.17, 13.03], [-2.44, 1.72, 13.03], [-4.88, 3.45, 14.75], [-0.0, 6.9, 14.75], [-2.44, 3.45, 14.75], [-2.44, 1.72, 16.48], [-2.44, 5.17, 16.48], [-0.0, 6.9, 18.2], [-4.88, 3.45, 18.2], [2.44, 6.9, 18.2], [-2.44, 5.17, 19.93], [-2.44, 1.72, 19.93], [-4.88, 3.45, 21.65], [0.0, 6.9, 21.65], [-2.44, 3.45, 21.65], [-2.44, 1.72, 23.38], [-2.44, 5.17, 23.38], [-0.01, 6.9, 25.04], [-4.86, 3.44, 25.01], [2.44, 6.87, 25.08], [-2.49, 5.1, 26.71], [2.37, 8.57, 26.93], [0.08, 9.93, 29.01], [-0.06, 6.74, 28.22], [-2.57, 3.69, 28.51], [-2.4, 5.42, 30.09], [0.13, 1.69, 57.45], [-1.32, 5.97, 56.72], [-3.72, 6.67, 56.28], [1.79, 3.07, 55.67], [-5.01, 10.51, 55.5], [-2.4, 4.21, 54.86], [1.46, 5.96, 53.85], [-6.59, 6.46, 53.36], [-3.76, 7.03, 52.99], [-7.58, 9.8, 52.27], [-0.02, 4.44, 51.74], [-3.58, 4.36, 51.58], [-4.77, 7.76, 50.52], [-5.89, 11.12, 50.37], [-0.72, 2.34, 49.8], [-4.66, 5.11, 49.19], [-1.81, 5.65, 48.85], [-7.26, 9.54, 48.23], [-5.53, 8.3, 47.22], [-1.24, 5.3, 46.59], [-0.82, 2.39, 46.24], [-2.32, 8.61, 45.64], [-6.91, 6.72, 45.08], [1.73, 3.19, 44.93], [-1.9, 3.14, 43.86], [-3.02, 6.51, 43.71], [-5.16, 8.07, 43.14], [0.65, 3.94, 42.53], [-6.25, 11.38, 42.19], [-4.39, 4.93, 41.57], [-0.22, 7.13, 40.56], [-8.12, 7.58, 39.93], [-5.26, 8.12, 39.58], [0.55, 3.99, 38.98], [-1.6, 5.55, 38.42], [-5.16, 5.47, 38.27], [-6.34, 8.87, 37.2], [2.29, 5.34, 37.05], [-2.27, 3.47, 36.46], [-6.17, 6.13, 35.79], [-3.34, 6.74, 35.37], [0.99, 3.76, 34.92], [-6.76, 9.89, 33.9], [-2.34, 5.99, 33.33], [-1.91, 2.94, 33.4], [-4.5, 9.97, 31.39], [-7.0, 8.8, 30.17], [-0.09, 4.31, 31.49], [2.56, 5.13, 57.45], [1.12, 9.42, 56.72], [-1.28, 10.12, 56.28], [4.22, 6.52, 55.67], [-7.45, 7.06, 55.5], [0.04, 7.65, 54.86], [-0.98, 2.51, 53.85], [-4.15, 9.91, 53.36], [-1.33, 10.48, 52.99], [-5.14, 13.25, 52.27], [2.42, 7.88, 51.74], [-1.14, 7.8, 51.58], [-2.33, 11.21, 50.52], [-8.33, 7.67, 50.37], [1.72, 5.79, 49.8], [-2.22, 8.56, 49.19], [0.63, 9.1, 48.85], [-4.83, 12.99, 48.23], [-3.09, 11.75, 47.22], [1.2, 8.74, 46.59], [1.62, 5.84, 46.24], [-4.76, 5.16, 45.64], [-4.47, 10.17, 45.08], [4.16, 6.64, 44.93], [0.54, 6.59, 43.86], [-0.58, 9.95, 43.71], [-2.72, 11.52, 43.14], [3.09, 7.39, 42.53], [-8.69, 7.93, 42.19], [-1.96, 8.38, 41.57], [-2.66, 3.68, 40.56], [-5.68, 11.02, 39.93], [-2.83, 11.57, 39.58], [2.99, 7.44, 38.98], [0.84, 9.0, 38.42], [-2.72, 8.92, 38.27], [-3.9, 12.32, 37.2], [-0.15, 1.89, 37.05], [0.1, 6.89, 36.51], [-3.85, 9.67, 35.93], [-0.91, 10.2, 35.59], [3.31, 7.18, 34.79], [-8.31, 6.7, 33.32], [0.0, 9.58, 33.48], [0.5, 6.81, 33.53], [-6.15, 6.12, 32.56], [-5.66, 12.11, 32.68], [1.76, 8.32, 31.31]], "relaxed_positions_A": [[-7.32, 5.34, 6.55], [-4.88, 10.18, 7.87], [-4.88, 6.81, 7.9], [-2.44, 10.5, 7.91], [-2.44, 8.52, 9.43], [-2.44, 11.99, 9.74], [-4.88, 6.91, 11.32], [-4.88, 10.29, 11.34], [-2.44, 6.9, 11.34], [-2.44, 12.07, 13.03], [-2.44, 8.62, 13.03], [-4.88, 10.35, 14.75], [-4.88, 6.9, 14.75], [-2.44, 10.35, 14.75], [-2.44, 8.62, 16.48], [-7.32, 5.17, 16.48], [-4.88, 6.9, 18.2], [-4.88, 10.35, 18.2], [-2.44, 6.9, 18.2], [-2.44, 12.07, 19.93], [-2.44, 8.62, 19.93], [-4.88, 10.35, 21.65], [-4.88, 6.9, 21.65], [-2.44, 10.35, 21.65], [-2.44, 8.62, 23.38], [-2.44, 12.07, 23.38], [-4.87, 6.94, 25.07], [-4.88, 10.34, 25.13], [-2.46, 6.91, 25.07], [-7.17, 5.14, 26.81], [-2.37, 8.59, 26.94], [-4.66, 10.29, 28.6], [-4.98, 6.93, 28.6], [-2.31, 10.44, 28.47], [-2.44, 11.87, 30.24], [2.44, 5.34, 6.55], [0.0, 3.28, 7.87], [-4.88, 13.71, 7.9], [2.43, 3.6, 7.91], [-7.31, 8.52, 9.43], [2.44, 5.09, 9.74], [0.0, 0.01, 11.32], [-0.0, 3.4, 11.34], [-7.32, 6.9, 11.34], [2.44, 5.17, 13.03], [-7.32, 8.62, 13.03], [0.0, 3.45, 14.75], [0.0, 0.0, 14.75], [2.44, 3.45, 14.75], [-7.32, 8.62, 16.48], [2.44, 5.17, 16.48], [0.0, 0.0, 18.2], [0.0, 3.45, 18.2], [-7.32, 6.9, 18.2], [2.44, 5.17, 19.93], [-7.32, 8.62, 19.93], [0.0, 3.45, 21.65], [0.0, 0.0, 21.65], [2.44, 3.45, 21.65], [-7.32, 8.62, 23.38], [2.44, 5.17, 23.38], [-4.87, 13.77, 25.13], [-0.01, 3.39, 25.12], [-7.31, 6.92, 25.09], [2.37, 5.1, 26.74], [-7.33, 8.57, 26.78], [-0.26, 3.31, 28.74], [-4.79, 13.75, 28.64], [2.45, 3.47, 28.68], [2.15, 5.5, 30.07], [-2.44, 5.34, 6.55], [0.0, 10.18, 7.87], [-0.0, 6.81, 7.9], [-2.44, 3.6, 7.91], [2.44, 8.52, 9.43], [-2.44, 5.09, 9.74], [0.0, 6.91, 11.32], [-0.0, 10.29, 11.34], [2.44, 6.9, 11.34], [-2.44, 5.17, 13.03], [-2.44, 1.72, 13.03], [-4.88, 3.45, 14.75], [0.0, 6.9, 14.75], [-2.44, 3.45, 14.75], [-2.44, 1.72, 16.48], [-2.44, 5.17, 16.48], [0.0, 6.9, 18.2], [-4.88, 3.45, 18.2], [2.44, 6.9, 18.2], [-2.44, 5.17, 19.93], [-2.44, 1.72, 19.93], [-4.88, 3.45, 21.65], [0.0, 6.9, 21.65], [-2.44, 3.45, 21.65], [-2.44, 1.72, 23.38], [-2.44, 5.17, 23.38], [-0.02, 6.9, 25.06], [-4.87, 3.43, 25.06], [2.45, 6.86, 25.13], [-2.48, 5.1, 26.7], [2.37, 8.56, 26.92], [0.07, 9.96, 28.89], [-0.05, 6.75, 28.27], [-2.55, 3.68, 28.51], [-2.42, 5.41, 30.07], [0.13, 1.67, 57.44], [-1.31, 5.96, 56.7], [-3.71, 6.66, 56.27], [1.79, 3.05, 55.66], [-5.01, 10.5, 55.48], [-2.39, 4.19, 54.85], [1.47, 5.94, 53.84], [-6.58, 6.45, 53.35], [-3.76, 7.02, 52.97], [-7.57, 9.79, 52.26], [-0.02, 4.42, 51.72], [-3.57, 4.34, 51.57], [-4.76, 7.74, 50.5], [-5.88, 11.11, 50.35], [-0.71, 2.32, 49.78], [-4.65, 5.1, 49.18], [-1.8, 5.64, 48.84], [-7.26, 9.53, 48.21], [-5.52, 8.29, 47.2], [-1.23, 5.28, 46.58], [-0.81, 2.37, 46.23], [-2.32, 8.59, 45.63], [-6.9, 6.7, 45.06], [1.73, 3.17, 44.91], [-1.89, 3.13, 43.84], [-3.01, 6.49, 43.69], [-5.15, 8.05, 43.13], [0.66, 3.93, 42.52], [-6.24, 11.37, 42.18], [-4.39, 4.92, 41.55], [-0.21, 7.12, 40.54], [-8.11, 7.56, 39.92], [-5.26, 8.1, 39.57], [0.55, 3.98, 38.97], [-1.59, 5.54, 38.4], [-5.15, 5.46, 38.25], [-6.33, 8.86, 37.18], [2.3, 5.32, 37.03], [-2.28, 3.47, 36.49], [-6.14, 6.12, 35.75], [-3.31, 6.73, 35.38], [1.01, 3.78, 34.91], [-6.73, 9.94, 33.88], [-2.35, 5.98, 33.31], [-1.91, 2.93, 33.36], [-4.27, 9.99, 31.55], [-7.16, 8.7, 30.1], [-0.1, 4.3, 31.51], [2.57, 5.12, 57.44], [1.13, 9.41, 56.7], [-1.28, 10.11, 56.27], [4.23, 6.5, 55.66], [-7.45, 7.05, 55.48], [0.05, 7.64, 54.85], [-0.97, 2.5, 53.84], [-4.14, 9.9, 53.35], [-1.32, 10.47, 52.97], [-5.14, 13.24, 52.26], [2.42, 7.87, 51.72], [-1.14, 7.79, 51.57], [-2.32, 11.19, 50.5], [-8.32, 7.66, 50.35], [1.73, 5.77, 49.78], [-2.21, 8.54, 49.18], [0.64, 9.09, 48.84], [-4.82, 12.98, 48.21], [-3.08, 11.74, 47.2], [1.21, 8.73, 46.58], [1.63, 5.82, 46.23], [-4.75, 5.14, 45.63], [-4.46, 10.15, 45.06], [4.17, 6.62, 44.91], [0.55, 6.58, 43.84], [-0.57, 9.94, 43.69], [-2.72, 11.5, 43.13], [3.09, 7.38, 42.52], [-8.68, 7.92, 42.18], [-1.95, 8.36, 41.55], [-2.65, 3.67, 40.54], [-5.67, 11.01, 39.92], [-2.82, 11.55, 39.57], [2.99, 7.42, 38.97], [0.85, 8.98, 38.4], [-2.71, 8.9, 38.25], [-3.89, 12.31, 37.18], [-0.14, 1.88, 37.03], [0.1, 6.89, 36.53], [-3.86, 9.65, 35.89], [-0.93, 10.18, 35.59], [3.27, 7.17, 34.78], [-8.36, 6.77, 33.42], [-0.04, 9.62, 33.45], [0.55, 6.86, 33.45], [-6.21, 6.18, 32.64], [-5.55, 12.1, 32.57], [1.77, 8.32, 31.27]], "largest_force_eV_per_A": 0.03}, "notes_on_the_results": {"warnings": ["Ca₃BiN's bare levels, and so the dipole, are those of its partly filled plane, and may be far from a real surface's. So may the line-up, where the crystals hardly bond.", "The slab of BiSe₂ carries a field. The values are less sure for that.", "Alone, the slab of BiSe₂ has states deep in its gap, as a face that isn't fully reconstructed does. Its bare levels, the dipole and the work may therefore be far from a real surface's, and so may the line-up where the crystals hardly bond.", "The joined cell has rearranged, moving an atom of Bi in BiSe₂ by 2.3 Å, and another search could end elsewhere.", "The crystals have begun to react or mix, and the values include that. These atoms have lost at least half of their shortest bonds to their own crystal, and are bonded to the other: 1 Bi of BiSe₂ (from Se to N).", "Alone, the slab of BiSe₂ has rearranged, moving an atom of Bi by 3.9 Å. Its bare levels are that slab's, and the work is measured against it.", "The joined cell is the search's own, and wasn't started again from the lower bare film, so it may not be the lowest. A lower one would have a higher work, and could have another line-up and dipole.", "The comparison with measurements had each search's own bare slabs and joined cell, so it doesn't test a work that is found this way.", "The comparison with measurements had no search of the whole zone, and took every spin–orbit shift from r²SCAN, so it doesn't test how the edges of Ca₃BiN and BiSe₂ are found here."], "why_null": "Values of valence_offset_eV, conduction_offset_eV, interface_dipole_eV and alignment that aren't known to be sound are left out."}, "run_times": ["structure search with the learned potential PET-MAD and D3 (201 atoms): 525 s on 16 vCPUs (Intel Xeon).", "r²SCAN+rVV10 potentials and edges of a bulk crystal in our DFT code, 2 runs (5 to 12 atoms): 5 to 14 s each on 16 vCPUs (AMD EPYC).", "HSE06 band edges of a bulk crystal in our DFT code, 2 runs (5 to 12 atoms): 7 to 15 s each on 16 vCPUs (AMD EPYC).", "r²SCAN+rVV10 relaxation of a slab in our DFT code, 3 runs (96 to 201 atoms): 176 to 1,975 s each on 16 vCPUs (AMD EPYC, Intel Xeon).", "r²SCAN+rVV10 single point of a slab in our DFT code (201 atoms): 771 s on 60 vCPUs (Intel Xeon).", "r²SCAN+rVV10 single point of a slab in our DFT code, 2 runs (96 to 105 atoms): 56 to 102 s each on 16 vCPUs (AMD EPYC).", "r²SCAN+rVV10 relaxation of the film that starts from the table's slab in our DFT code (96 atoms): 326 s on 16 vCPUs (Intel Xeon).", "r²SCAN+rVV10 single point of the film that starts from the table's slab in our DFT code (96 atoms): 108 s on 16 vCPUs (Intel Xeon).", "HSE06 band edges of Ca₃BiN, at listed points and over the zone, in our DFT code (5 atoms): 8 s on 16 vCPUs (AMD EPYC).", "HSE06 band edges of Ca₃BiN over the zone, without and with spin–orbit coupling, each started from r²SCAN, in our DFT code (5 atoms): 58 s on 16 vCPUs (Intel Xeon).", "HSE06 band edges of BiSe₂, at listed points and over the zone, in our DFT code (12 atoms): 23 s on 16 vCPUs (AMD EPYC).", "HSE06 band edges of BiSe₂ over the zone, without and with spin–orbit coupling, each started from r²SCAN, in our DFT code (12 atoms): 514 s on 16 vCPUs (Intel Xeon)."]}